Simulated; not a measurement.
{"material": "Fd-3m MgAl₂O₄(100) on P4₂/nmc HfO₂(001)", "family": "junctions of semiconductors and insulators", "design": {"substrate": "HfO2 P4_2/nmc", "film": "MgAl2O4", "fit": 1}, "method": "One abrupt interface between two stoichiometric slabs in vacuum, at 0 K, with the film strained to the substrate. Indices are on the axes of each space group's standard setting. Each crystal was relaxed beforehand in r²SCAN+rVV10 in VASP. The learned potential PET-MAD ranked its faces and endings, and with D3 chose the arrangement, and but for magnetic metals and some other magnets set the film's thinning and inner displacements and each slab's far face, which DFT holds as they are. r²SCAN+rVV10 in our DFT code (PAW, 480 eV, dipole correction) relaxed up to 6 Å on each side of the interface, and the same atoms of each slab alone, for up to three pairs of endings. The values are those of the pair with the highest work of separation less the cost of its two cuts, which is the potential's less what the bare slabs gain in DFT. That pair's bare film is then compared, by its shape, with a table, made once beforehand, of the substrates that this library's calculations relaxed for the same cut of its face. Here the most like of them lies clearly above the lowest in a cell that tiles this one, of those with no more paired anions. So the film is also started from that lowest slab, strained to fit, and relaxed and run in the same way as the search's. It ends 0.79 J/m² lower, so the work of separation, the film's bare levels and the dipole are that film's. The field that carries the film's band edges to the interface in the joined cell is still fitted with the search's own film. Band edges are those of the unstrained bulk crystals in HSE06, plus any spin–orbit shift, lined up by the atoms' potentials in each slab's middle, and followed to the interface along any field there. The spin–orbit shifts of HfO₂ are from r²SCAN in VASP.", "check_against_measurements": {"summary": "The valence offsets were compared with published measurements on 103 pairs, whatever face was measured, and the conduction offsets on 40, many of them derived from measured gaps. They were 0.91 and 0.93 eV off (root mean square). Half of the valence offsets were within 0.38 eV, but 19 missed by over 1 eV, and the worst by 3.9 eV. Sorted afterwards, those with a face that is said to be made neutral by a partly filled plane, or with a warning of a field, did no better than predicting no change, and those with a gap of over 6 eV were about 1.2 eV off. The work and the dipole are unchecked. About a fifth of the library was added after this comparison: most of its magnets, ordered alloys and semimetals, every crystal of over 24 atoms, and those with Pr, Nd or a noble gas.", "properties": {"valence offset": {"bar": "missed, with a mean error in a change of 0.92 eV, against a bar of 0.35 and 1.76 for predicting no change", "least_change_taken_as_resolved": "0.95 eV"}, "conduction offset": {"bar": "missed, with a mean error in a change of 0.70 eV, against a bar of 0.35 and 1.42 for predicting no change", "least_change_taken_as_resolved": "0.95 eV"}}}, "known_limit": "Our DFT code often warns that a k-mesh, which is shifted off Γ, lacks the crystal's symmetry. For 107 bulk crystals with that warning, the HSE06 gaps were within 0.1 eV of VASP's. Its effect on the slabs is untested.", "warnings": ["Nothing tests how far the two crystals would react in time, or whether this interface could be grown. Other faces, endings or oxygen contents can give very different values."], "caution": "Some of these results are doubtful; see the notes after them.", "substrate": {"formula": "HfO2", "space_group": "P4_2/nmc", "lattice_lengths_A": [3.564, 3.564, 5.152], "face": "(001)", "cells_in_the_ending": 1, "outer_planes_before_relaxing": "O, Hf at 1.0 Å, O at 2.1 Å, O at 2.6 Å", "on_the_relaxed_bare_face": "each element's outermost atom lies at a depth of 0.0 Å for O and 0.9 Å for Hf", "hse06_gap_eV": 6.3, "r2scan_rvv10_gap_without_spin_orbit_coupling_eV": 5.16, "spin_orbit_coupling_included": true, "bare_ionisation_energy_eV": 9.08, "bare_electron_affinity_eV": 2.77}, "film": {"formula": "MgAl2O4", "space_group": "Fd-3m", "lattice_lengths_A": [8.062, 8.062, 8.062], "face": "(100)", "cells_in_the_ending": 1, "outer_planes_before_relaxing": "AlO₂, Mg at 1.1 Å, Al₂O₄ at 2.1 Å (the cut goes through a plane of Al₂O₄, and leaves it partly filled, with AlO₂)", "on_the_relaxed_bare_face": "each element's outermost atom lies at a depth of 0.0 Å for O, 1.0 Å for Al and 1.2 Å for Mg", "note": "The lattice lengths are the unstrained crystal's, and the bare levels the strained film's.", "hse06_gap_eV": 7.27, "r2scan_rvv10_gap_without_spin_orbit_coupling_eV": 6.22, "spin_orbit_coupling_included": false, "bare_ionisation_energy_eV": 9.05, "bare_electron_affinity_eV": 1.78}, "fit": "2 cells of MgAl₂O₄(100) on 5 of HfO₂(001), with [010] along [120], in 63.5 Å² and 231 atoms; the film is strained by −1.1% and −1.1% in the plane and +1.3% along its normal", "values": {"valence_offset_eV": -1.01, "conduction_offset_eV": -0.04, "work_of_separation_J_per_m2": 2.27, "shortest_distance_across_A": 1.8, "interface_dipole_eV": -1.04, "alignment": "between types I and II, as the two conduction edges are nearly level"}, "standard_errors": {}, "definitions": {"valence_offset_eV": "The film's valence edge less the substrate's.", "conduction_offset_eV": "The film's conduction edge less the substrate's.", "work_of_separation_J_per_m2": "The energy to part the interface into two relaxed slabs, with the film still strained.", "shortest_distance_across_A": "The shortest distance between an atom of the substrate and one of the film.", "interface_dipole_eV": "How far joining raises the film's levels against the substrate's, from where a common vacuum level puts them."}, "search": ["the learned potential PET-MAD, with D3's dispersion, relaxed 32 placings, and has a work of separation of 2.99 J/m² for this one, against its own bare slabs", "HfO₂ ends, before relaxing and in one cell of its face, in O, Hf at 1.0 Å, O at 2.1 Å, O at 2.6 Å", "MgAl₂O₄ ends, before relaxing and in one cell of its face, in AlO₂, Mg at 1.1 Å, Al₂O₄ at 2.1 Å (the cut goes through a plane of Al₂O₄, and leaves it partly filled, with AlO₂)"], "other_endings": [], "bonding": "shortest distance across 1.80 Å (Al–O, the film's atom first); contacts within 1.17 times their covalent radii and 0.7 Å of both atoms' shortest: Al–O 4.7 per nm² at 1.80–1.95 Å, Mg–O 4.7 per nm² at 1.99 Å, O–Hf 12.6 per nm² at 2.15–2.53 Å", "structure": {"cell_A": [[3.564, 7.128, 0.0], [-7.128, 3.564, 0.0], [0.0, 0.0, 50.4]], "symbols": "O Hf O O Hf O O Hf O O Hf O O Hf O O Hf O O Hf O O Hf O O Hf O O Hf O O Hf O O Hf O O Hf O O Hf O O Hf O O Hf O O Hf O O Hf O O Hf O O Hf O O Hf O O Hf O O Hf O O Hf O O Hf O O Hf O O Hf O O Hf O O Hf O O Hf O O Hf O O Hf O O Hf O O Hf O O Hf O O Al O Mg O O Al Al O O Mg O O Al Al O O Mg O O Al Al O O Mg O O Al Al O O Mg O O Al Al O O Mg O O Al Al O O Mg O O Al Al O O Mg O O Al Al O O Mg O Al O O Al O Mg O O Al Al O O Mg O O Al Al O O Mg O O Al Al O O Mg O O Al Al O O Mg O O Al Al O O Mg O O Al Al O O Mg O O Al Al O O Mg O O Al Al O O Mg O Al O", "substrate_atoms": 105, "positions_from_the_learned_potential_A": [[-1.81, 3.57, 6.69], [-1.8, 5.35, 7.63], [-3.59, 5.36, 8.57], [-1.8, 3.57, 9.3], [-3.59, 3.56, 10.27], [-3.57, 5.35, 11.27], [-1.78, 3.56, 11.87], [-1.78, 5.35, 12.88], [-3.56, 5.35, 13.92], [-1.78, 3.56, 14.42], [-3.56, 3.56, 15.46], [-3.56, 5.35, 16.5], [-1.78, 3.56, 17.0], [-1.78, 5.35, 18.03], [-3.56, 5.34, 19.07], [-1.76, 3.6, 19.57], [-3.58, 3.55, 20.57], [-3.53, 5.35, 21.66], [-1.87, 3.45, 22.13], [-1.93, 5.19, 23.2], [-3.53, 5.65, 24.36], [-1.81, 7.14, 6.69], [-1.8, 8.92, 7.63], [-3.59, 8.92, 8.57], [-1.8, 7.14, 9.3], [-3.59, 7.13, 10.27], [-3.57, 8.91, 11.27], [-1.78, 7.13, 11.87], [-1.78, 8.91, 12.88], [-3.56, 8.91, 13.92], [-1.78, 7.13, 14.42], [-3.56, 7.13, 15.46], [-3.56, 8.91, 16.5], [-1.78, 7.13, 17.0], [-1.78, 8.91, 18.03], [-3.58, 8.89, 19.04], [-1.75, 7.12, 19.64], [-3.56, 7.16, 20.66], [-3.26, 8.94, 21.54], [-1.75, 7.03, 22.35], [-1.66, 8.97, 23.04], [-3.53, 8.77, 24.21], [-5.37, 3.57, 6.69], [-5.37, 5.35, 7.63], [-0.02, 1.79, 8.57], [-5.37, 3.57, 9.3], [3.54, 7.13, 10.27], [-0.0, 1.78, 11.27], [-5.34, 3.56, 11.87], [-5.35, 5.35, 12.88], [0.0, 1.78, 13.92], [-5.35, 3.56, 14.42], [0.0, 0.0, 15.46], [0.0, 1.78, 16.5], [-5.35, 3.56, 17.0], [-5.35, 5.35, 18.03], [-0.01, 1.8, 19.06], [-5.37, 3.58, 19.53], [-7.1, 3.58, 20.62], [0.05, 1.81, 21.63], [-5.23, 3.65, 22.09], [-5.26, 5.42, 23.2], [0.1, 1.37, 24.07], [1.76, 3.57, 6.69], [1.76, 5.35, 7.63], [-0.02, 5.36, 8.57], [1.76, 3.57, 9.3], [-0.02, 3.56, 10.27], [-0.0, 5.35, 11.27], [-5.34, 7.13, 11.87], [1.78, 5.35, 12.88], [-0.0, 5.35, 13.92], [1.78, 3.56, 14.42], [0.0, 3.56, 15.46], [-0.0, 5.35, 16.5], [1.78, 3.56, 17.0], [1.78, 5.35, 18.03], [0.02, 5.36, 19.11], [-5.34, 7.11, 19.62], [-0.01, 3.53, 20.6], [-0.03, 5.24, 21.8], [-5.19, 7.24, 22.24], [1.46, 5.35, 23.47], [-0.35, 5.42, 24.49], [1.76, 7.14, 6.69], [-1.8, 1.79, 7.63], [-0.02, 8.92, 8.57], [1.76, 7.14, 9.3], [-0.02, 7.13, 10.27], [-0.0, 8.91, 11.27], [1.78, 7.13, 11.87], [-1.78, 1.78, 12.88], [-3.56, 1.78, 13.92], [1.78, 7.13, 14.42], [0.0, 7.13, 15.46], [-3.56, 1.78, 16.5], [1.78, 7.13, 17.0], [-1.78, 1.78, 18.03], [-3.56, 1.86, 19.03], [1.77, 7.15, 19.63], [0.01, 7.01, 20.69], [-0.04, 8.84, 21.57], [1.82, 6.99, 22.23], [-1.8, 1.68, 23.25], [-0.02, 8.49, 24.11], [1.6, 5.88, 43.71], [1.89, 7.36, 43.07], [-3.33, 7.27, 43.15], [1.97, 4.47, 42.52], [-0.73, 6.53, 41.46], [2.35, 7.37, 41.33], [-0.55, 2.14, 41.42], [-1.31, 4.84, 41.08], [-3.91, 8.48, 41.05], [0.29, 3.88, 41.33], [0.76, 6.93, 40.26], [-1.22, 4.66, 39.27], [-0.48, 2.25, 39.38], [0.48, 3.85, 39.22], [-4.0, 8.33, 39.21], [-4.93, 6.66, 39.11], [1.38, 5.51, 39.09], [-0.01, 0.8, 38.19], [-4.13, 8.27, 37.3], [0.59, 3.9, 37.3], [1.35, 5.64, 37.18], [-4.89, 6.53, 37.18], [-0.3, 6.57, 37.05], [-3.24, 5.6, 37.05], [-0.88, 3.41, 36.15], [-4.85, 6.4, 35.26], [1.31, 5.78, 35.26], [2.24, 7.42, 35.13], [-0.44, 6.53, 35.14], [-1.37, 4.89, 35.01], [-0.39, 1.94, 35.01], [1.79, 4.31, 34.12], [-5.92, 4.71, 33.22], [-2.98, 5.68, 33.22], [-0.44, 2.08, 33.09], [-1.33, 4.75, 33.09], [-3.87, 8.36, 32.97], [0.32, 3.82, 32.97], [-4.45, 5.2, 32.07], [-1.28, 4.62, 31.18], [-0.48, 2.21, 31.18], [0.46, 3.86, 31.05], [-4.0, 8.32, 31.05], [-4.93, 6.67, 30.93], [1.39, 5.51, 30.93], [-1.75, 6.1, 30.08], [-4.1, 8.3, 29.11], [0.62, 3.9, 29.17], [1.34, 5.64, 28.97], [-4.84, 6.57, 29.02], [-0.34, 6.61, 28.9], [2.08, 7.42, 28.8], [-0.86, 3.36, 28.12], [-4.67, 6.36, 27.1], [1.19, 5.7, 27.12], [2.02, 7.29, 26.8], [-0.5, 6.5, 27.02], [-1.31, 4.81, 26.89], [-0.18, 2.28, 26.69], [-3.97, 7.27, 25.42], [1.97, 7.0, 24.98], [-0.33, 3.75, 25.48], [1.32, 3.61, 24.71], [-3.75, 4.09, 43.71], [-3.46, 5.58, 43.07], [-1.55, 1.92, 43.15], [-3.38, 2.69, 42.52], [-6.08, 4.74, 41.46], [-3.0, 5.59, 41.33], [-2.33, 7.48, 41.42], [-3.09, 10.19, 41.08], [-2.13, 3.13, 41.05], [-1.49, 9.22, 41.33], [-4.58, 5.14, 40.26], [-3.0, 10.0, 39.27], [-2.26, 7.6, 39.38], [-1.3, 9.19, 39.22], [-2.22, 2.98, 39.21], [0.41, 8.44, 39.11], [-3.96, 3.73, 39.09], [-1.79, 6.14, 38.19], [-2.35, 2.93, 37.3], [-1.19, 9.25, 37.3], [-4.0, 3.86, 37.18], [0.45, 8.32, 37.18], [-5.65, 4.79, 37.05], [2.1, 7.38, 37.05], [-2.66, 8.76, 36.15], [0.5, 8.18, 35.26], [-4.04, 4.0, 35.26], [-3.11, 5.64, 35.13], [-5.78, 4.75, 35.14], [-3.15, 10.23, 35.01], [-2.18, 7.29, 35.01], [-3.56, 2.52, 34.12], [-0.57, 6.49, 33.22], [2.37, 7.47, 33.22], [-2.22, 7.42, 33.09], [-3.11, 10.1, 33.09], [-2.08, 3.01, 32.97], [-1.46, 9.17, 32.97], [0.9, 6.98, 32.07], [-3.07, 9.96, 31.18], [-2.26, 7.56, 31.18], [-1.33, 9.21, 31.05], [-2.22, 2.97, 31.05], [0.42, 8.45, 30.93], [-3.96, 3.73, 30.93], [-0.04, 0.72, 30.02], [-2.38, 2.91, 29.15], [-1.24, 9.25, 29.12], [-4.03, 3.83, 29.04], [0.43, 8.32, 28.97], [-5.66, 4.83, 28.92], [-3.22, 5.54, 28.98], [-2.66, 8.78, 27.85], [0.4, 8.2, 27.0], [-4.04, 3.96, 27.12], [-3.01, 5.5, 27.16], [-5.79, 4.88, 27.08], [-3.24, 10.44, 26.76], [-2.23, 7.15, 26.74], [-3.56, 2.65, 25.63], [-1.85, 3.28, 24.69], [-3.35, 10.46, 24.89], [-5.16, 3.35, 24.62]], "relaxed_positions_A": [[-1.81, 3.57, 6.69], [-1.8, 5.35, 7.63], [-3.59, 5.36, 8.57], [-1.8, 3.57, 9.3], [-3.59, 3.56, 10.27], [-3.57, 5.35, 11.27], [-1.78, 3.56, 11.87], [-1.78, 5.35, 12.88], [-3.56, 5.35, 13.92], [-1.78, 3.56, 14.42], [-3.56, 3.56, 15.46], [-3.56, 5.35, 16.5], [-1.78, 3.56, 17.0], [-1.78, 5.35, 18.03], [-3.56, 5.34, 19.07], [-1.76, 3.6, 19.56], [-3.58, 3.55, 20.56], [-3.53, 5.35, 21.67], [-1.87, 3.45, 22.12], [-1.93, 5.19, 23.19], [-3.53, 5.65, 24.37], [-1.81, 7.14, 6.69], [-1.8, 8.92, 7.63], [-3.59, 8.92, 8.57], [-1.8, 7.14, 9.3], [-3.59, 7.13, 10.27], [-3.57, 8.91, 11.27], [-1.78, 7.13, 11.87], [-1.78, 8.91, 12.88], [-3.56, 8.91, 13.92], [-1.78, 7.13, 14.42], [-3.56, 7.13, 15.46], [-3.56, 8.91, 16.5], [-1.78, 7.13, 17.0], [-1.78, 8.91, 18.03], [-3.58, 8.89, 19.05], [-1.75, 7.12, 19.64], [-3.56, 7.17, 20.67], [-3.25, 8.95, 21.54], [-1.76, 7.03, 22.34], [-1.67, 8.97, 23.03], [-3.53, 8.78, 24.2], [-5.37, 3.57, 6.69], [-5.37, 5.35, 7.63], [-0.02, 1.79, 8.57], [-5.37, 3.57, 9.3], [3.54, 7.13, 10.27], [-0.0, 1.78, 11.27], [-5.34, 3.56, 11.87], [-5.35, 5.35, 12.88], [0.0, 1.78, 13.92], [-5.35, 3.56, 14.42], [0.0, 0.0, 15.46], [0.0, 1.78, 16.5], [-5.35, 3.56, 17.0], [-5.35, 5.35, 18.03], [-0.01, 1.81, 19.06], [-5.37, 3.58, 19.53], [-7.1, 3.58, 20.62], [0.07, 1.82, 21.63], [-5.23, 3.66, 22.08], [-5.26, 5.43, 23.19], [0.09, 1.36, 24.05], [1.76, 3.57, 6.69], [1.76, 5.35, 7.63], [-0.02, 5.36, 8.57], [1.76, 3.57, 9.3], [-0.02, 3.56, 10.27], [-0.0, 5.35, 11.27], [-5.34, 7.13, 11.87], [1.78, 5.35, 12.88], [0.0, 5.35, 13.92], [1.78, 3.56, 14.42], [0.0, 3.56, 15.46], [0.0, 5.35, 16.5], [1.78, 3.56, 17.0], [1.78, 5.35, 18.03], [0.02, 5.36, 19.12], [-5.34, 7.12, 19.61], [-0.01, 3.54, 20.6], [-0.04, 5.25, 21.81], [-5.18, 7.26, 22.24], [1.46, 5.36, 23.46], [-0.35, 5.43, 24.5], [1.76, 7.14, 6.69], [-1.8, 1.79, 7.63], [-0.02, 8.92, 8.57], [1.76, 7.14, 9.3], [-0.02, 7.13, 10.27], [-0.0, 8.91, 11.27], [1.78, 7.13, 11.87], [-1.78, 1.78, 12.88], [-3.56, 1.78, 13.92], [1.78, 7.13, 14.42], [0.0, 7.13, 15.46], [-3.56, 1.78, 16.5], [1.78, 7.13, 17.0], [-1.78, 1.78, 18.03], [-3.56, 1.85, 19.04], [1.77, 7.15, 19.62], [0.01, 7.02, 20.68], [-0.04, 8.85, 21.57], [1.82, 6.99, 22.23], [-1.81, 1.68, 23.24], [-0.03, 8.48, 24.1], [1.6, 5.87, 43.72], [1.89, 7.36, 43.08], [-3.33, 7.26, 43.16], [1.96, 4.47, 42.52], [-0.74, 6.52, 41.46], [2.34, 7.36, 41.34], [-0.55, 2.13, 41.42], [-1.31, 4.84, 41.08], [-3.91, 8.47, 41.06], [0.29, 3.87, 41.34], [0.76, 6.92, 40.27], [-1.22, 4.65, 39.28], [-0.48, 2.25, 39.39], [0.48, 3.84, 39.22], [-4.0, 8.32, 39.21], [-4.94, 6.66, 39.11], [1.38, 5.51, 39.09], [-0.01, 0.79, 38.2], [-4.14, 8.27, 37.31], [0.59, 3.9, 37.31], [1.34, 5.64, 37.18], [-4.89, 6.53, 37.18], [-0.3, 6.57, 37.06], [-3.25, 5.6, 37.06], [-0.88, 3.41, 36.16], [-4.85, 6.39, 35.27], [1.3, 5.77, 35.27], [2.24, 7.42, 35.14], [-0.44, 6.53, 35.14], [-1.37, 4.88, 35.02], [-0.4, 1.94, 35.02], [1.79, 4.3, 34.12], [-5.92, 4.71, 33.22], [-2.98, 5.68, 33.22], [-0.44, 2.07, 33.1], [-1.33, 4.75, 33.1], [-3.87, 8.35, 32.98], [0.32, 3.82, 32.98], [-4.45, 5.19, 32.08], [-1.29, 4.61, 31.18], [-0.48, 2.21, 31.18], [0.45, 3.86, 31.06], [-4.0, 8.31, 31.06], [-4.93, 6.66, 30.94], [1.39, 5.5, 30.93], [-1.75, 6.1, 30.07], [-4.1, 8.29, 29.11], [0.62, 3.9, 29.17], [1.34, 5.63, 28.97], [-4.85, 6.56, 29.01], [-0.34, 6.6, 28.9], [2.08, 7.41, 28.8], [-0.86, 3.35, 28.11], [-4.68, 6.36, 27.09], [1.19, 5.7, 27.12], [2.02, 7.3, 26.8], [-0.49, 6.49, 27.0], [-1.31, 4.8, 26.89], [-0.18, 2.26, 26.69], [-3.98, 7.27, 25.41], [1.97, 6.99, 24.99], [-0.33, 3.75, 25.48], [1.3, 3.6, 24.7], [-3.75, 4.09, 43.72], [-3.46, 5.57, 43.08], [-1.55, 1.92, 43.16], [-3.38, 2.69, 42.52], [-6.08, 4.74, 41.46], [-3.0, 5.58, 41.34], [-2.33, 7.48, 41.42], [-3.09, 10.18, 41.08], [-2.13, 3.13, 41.06], [-1.49, 9.22, 41.34], [-4.58, 5.14, 40.27], [-3.0, 10.0, 39.28], [-2.26, 7.59, 39.39], [-1.3, 9.19, 39.22], [-2.22, 2.98, 39.21], [0.41, 8.44, 39.11], [-3.96, 3.73, 39.09], [-1.8, 6.14, 38.2], [-2.35, 2.92, 37.31], [-1.19, 9.24, 37.31], [-4.0, 3.86, 37.18], [0.45, 8.31, 37.18], [-5.65, 4.79, 37.06], [2.1, 7.38, 37.06], [-2.67, 8.76, 36.16], [0.5, 8.18, 35.27], [-4.04, 3.99, 35.27], [-3.11, 5.64, 35.14], [-5.78, 4.75, 35.14], [-3.15, 10.23, 35.02], [-2.18, 7.29, 35.02], [-3.56, 2.52, 34.12], [-0.57, 6.49, 33.22], [2.37, 7.46, 33.22], [-2.22, 7.42, 33.1], [-3.11, 10.09, 33.1], [-2.08, 3.01, 32.98], [-1.46, 9.16, 32.98], [0.9, 6.97, 32.08], [-3.07, 9.96, 31.18], [-2.26, 7.55, 31.18], [-1.33, 9.2, 31.06], [-2.22, 2.96, 31.06], [0.41, 8.45, 30.94], [-3.96, 3.72, 30.93], [-0.04, 0.71, 30.02], [-2.38, 2.9, 29.15], [-1.24, 9.25, 29.12], [-4.03, 3.83, 29.03], [0.43, 8.32, 28.97], [-5.66, 4.82, 28.91], [-3.22, 5.54, 28.97], [-2.66, 8.78, 27.85], [0.4, 8.2, 27.01], [-4.04, 3.95, 27.12], [-3.01, 5.49, 27.14], [-5.79, 4.87, 27.07], [-3.24, 10.43, 26.76], [-2.22, 7.14, 26.74], [-3.56, 2.65, 25.62], [-1.84, 3.27, 24.68], [-3.35, 10.45, 24.88], [-5.16, 3.35, 24.62]], "largest_force_eV_per_A": 0.065}, "notes_on_the_results": {"warnings": ["MgAl₂O₄'s bare levels, and so the dipole, are those of its partly filled plane, and may be far from a real surface's. So may the line-up, where the crystals hardly bond.", "The joined cell has rearranged, moving an atom of O in MgAl₂O₄ by 2.7 Å, and another search could end elsewhere.", "Alone, the slab of MgAl₂O₄ has rearranged, moving an atom of O by 2.8 Å. Its bare levels are that slab's, and the work is measured against it.", "The joined cell is the search's own, and wasn't started again from the lower bare film, so it may not be the lowest. A lower one would have a higher work, and could have another line-up and dipole.", "The comparison with measurements had each search's own bare slabs and joined cell, so it doesn't test a work that is found this way."]}, "run_times": ["structure search with the learned potential PET-MAD and D3 (231 atoms): 847 s on 16 vCPUs (AMD EPYC).", "r²SCAN+rVV10 potentials and edges of a bulk crystal in our DFT code, 2 runs (6 to 14 atoms): 4 s each on 16 vCPUs (AMD EPYC).", "HSE06 band edges of a bulk crystal in our DFT code, 2 runs (6 to 14 atoms): 7 to 11 s each on 16 vCPUs (AMD EPYC, Intel Xeon).", "r²SCAN+rVV10 relaxation of a slab in our DFT code, 3 runs (105 to 231 atoms): 42 to 242 s each on 16 vCPUs (AMD EPYC).", "r²SCAN+rVV10 single point of a slab in our DFT code, 3 runs (105 to 231 atoms): 103 to 524 s each on 16 vCPUs (AMD EPYC, Intel Xeon).", "r²SCAN+rVV10 relaxation of the film that starts from the table's slab in our DFT code (126 atoms): 79 s on 16 vCPUs (Intel Xeon).", "r²SCAN+rVV10 single point of the film that starts from the table's slab in our DFT code (126 atoms): 146 s on 16 vCPUs (Intel Xeon).", "HSE06 band edges of HfO₂, at listed points and over the zone, in our DFT code (6 atoms): 7 s on 16 vCPUs (AMD EPYC).", "HSE06 band edges of MgAl₂O₄, at listed points and over the zone, in our DFT code (14 atoms): 17 s on 16 vCPUs (AMD EPYC)."]}